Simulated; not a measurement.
{"formula": "Ca6N2Se3", "space_group": "R-3c", "property": "band gap", "method": {"name": "HSE06, without phonons or spin–orbit coupling, but for the values that name the coupling", "program": "dft", "known_error": "In our tests on 150 semiconductors to which it gave 1 to 4 eV, HSE06 missed the measured gap by 0.3 eV on average, and was up to about 1 eV too narrow in ionic ones."}, "values": {"band_gap_eV": 2.67, "gap_type": "direct", "valence_top_at": "Γ", "conduction_bottom_at": "Γ", "least_direct_gap_eV": 2.67, "band_gap_with_spin_orbit_eV": 2.66}, "structure": {"cell": {"a": 11.372, "c": 12.855}, "sites": [["Ca", "36f", 0.0219, 0.1667, 0.3822], ["N", "6a", 0, 0, 0.25], ["N", "6b", 0, 0, 0], ["Se", "18e", 0.3741, 0, 0.25]], "relaxed_in": "r²SCAN", "starting_structure": "a guess, made by putting other elements into another crystal's structure, and relaxing or resizing it with learned potentials"}, "ground_state": {"method": "r²SCAN", "program": "dft", "energy_above_hull_meV_per_atom": 0, "band_gap_eV": 2.28, "magnetic_order": "none"}, "notes_on_the_results": {"notes": ["The gap with spin–orbit coupling is HSE06's, less the 0.01 eV that the coupling takes from the gap in r²SCAN on this structure."]}, "run_times": {"this_property": ["HSE06 single point with band energies (22 atoms, 3×3×3 k-mesh, bands at 4 k-points): 46 s on 16 vCPUs (AMD EPYC).", "r²SCAN+SOC single point with band energies (22 atoms, 3×3×3 k-mesh, with a search for the band edges over many further k-points): 28 s on 16 vCPUs (AMD EPYC).", "Together these used 20 vCPU-minutes.", "Of these, the runs added for a study of the band edges with spin–orbit coupling (methods run: r²SCAN+SOC) used 7.5 vCPU-minutes.", "A calculation may also rest on runs that weren't added for it."]}}